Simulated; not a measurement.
{"formula": "La3GaN", "space_group": "Imma", "property": "Bader charges", "method": {"name": "r²SCAN+rVV10, with Bader's analysis of the density", "program": "our DFT code", "known_error": "In our tests on over 100 crystals, our DFT code's and VASP's mean charges of an element differed by 0.01 e in the median, and by about 0.3 e at most, in perchlorates, where our DFT code's match a calculation with all the electrons."}, "notes": ["A Bader charge is not an oxidation state: in a salt it's usually smaller, and in an alloy it also counts how the atoms share the space.", "Our own script averages the atoms' charges, and gives any maximum of the density on a bond between two like atoms of a non-metal or metalloid to those atoms.", "Electrons between the atoms, as in an electride, count as an atom's unless the density has a maximum there."], "caution": "The crystal's structure or ground state is in some doubt; see the notes after the results.", "structure": {"cell": {"a": 7.146, "b": 10.076, "c": 7.124}, "sites": [["La", "4e", 0, 0.25, 0.0313], ["La", "8g", 0.25, 0.516, 0.25], ["Ga", "4e", 0, 0.25, 0.5019], ["N", "4a", 0, 0, 0]], "relaxed_in": "r²SCAN+rVV10", "starting_structure": "a guess, made by putting other elements into another crystal's structure, and relaxing or resizing it with learned potentials"}, "values": {"mean_charges_e": {"La": 1.25, "Ga": -1.89, "N": -1.85}, "mean_basin_volumes_Å3": {"La": 24.9, "Ga": 39.1, "N": 14.4}}, "ground_state": {"method": "r²SCAN+rVV10", "program": "our DFT code", "energy_above_hull_meV_per_atom": 0, "magnetic_order": "none"}, "notes_on_the_results": {"notes": ["The remaining notes are on the crystal's structure and ground state.", "The crystal's relaxation moved far from the starting structure.", "The crystal's relaxation began in space group Pnma with 20 atoms in the primitive cell, and ended within 0.03 Å of the higher symmetry of space group Imma.", "An estimate puts this formula's other structure higher. It rests on a stored DFT result in our DFT code's r²SCAN, shifted by a fit to the scale of our DFT code's r²SCAN+rVV10. Only the shift depends on a structure that a learned potential relaxed."]}, "run_times": {"this_property": ["Our DFT code, r²SCAN+rVV10 single point with Bader charges (10 atoms, 7×7×7 k-mesh): 15 s on 16 vCPUs (Intel Xeon)."]}}